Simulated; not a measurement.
{"material": "Pm-3m Pd₃Sn(110) on Cc Cu₂GeSe₃(010)", "family": "metals on semiconductors and insulators", "design": {"substrate": "Cu2GeSe3", "film": "Pd3Sn", "fit": 1}, "method": "One abrupt interface between two stoichiometric slabs in vacuum, at 0 K, with the film strained to the substrate. Indices are on the axes of each space group's standard setting. Each crystal was relaxed beforehand in r²SCAN+rVV10 in VASP. The learned potential PET-MAD ranked its faces and endings, and with D3 chose the arrangement, and but for magnetic metals and some other magnets set the film's thinning and inner displacements and each slab's far face, which DFT holds as they are. r²SCAN+rVV10 in our DFT code (PAW, 480 eV, dipole correction) relaxed up to 6 Å on each side of the interface, and the same atoms of each slab alone, for up to three pairs of endings. The values are those of the pair with the highest work of separation less the cost of its two cuts, which is the potential's less what the bare slabs gain in DFT. Band edges are those of the unstrained bulk crystals in HSE06, plus any spin–orbit shift from r²SCAN in VASP, lined up by the atoms' potentials in each slab's middle, and followed to the interface along any field there.", "check_against_measurements": {"summary": "The barriers were compared with published measurements on 249 pairs, whatever face was measured and with a pair's two barriers related by its measured gap, and were 0.45 eV off for electrons and 0.53 for holes (root mean square), with the largest misses on wide gaps. Their differences between two substrates under one metal beat predicting none, though for electrons only narrowly without the gaps of over 5 eV, but those between two metals on one substrate didn't: they were 0.44 eV off against 0.38, though 70% of those measured at 0.2 eV or more had the right sign. The works were compared with those of 62 pairs, mostly from liquid drops on ceramics or glass and then raised by 28% (the median by which the solid metals' calculated surface energies exceed their liquids' measured surface tensions), and were 0.76 J/m² too high on average, most of all on nitrides, SiC and diamond, and their differences were worse than predicting none (1.04 against 0.54 J/m²). The dipole is unchecked. Where two metals' barriers were calculated to differ by 0.65 eV or more, the measured difference was typically a third of that, so a ranking of metals is the calculation's, and may not hold in real contacts. The 25 electron barriers that were calculated at 0.6 eV or less, with 1.5 eV or more for holes, were 0.5 eV too low on average. About a fifth of the library was added after this comparison: most of its magnets, ordered alloys and semimetals, every crystal of over 24 atoms, and those with Pr, Nd or a noble gas. Eleven electron barriers with those metals, seven of them Cr's, were then 0.77 eV off, or 0.43 without Cr on BN, which was 2.2 eV too low. Three more were stopped unfinished.", "properties": {"electron barrier": {"bar": "missed, with an error in a change of substrate of 0.63 eV, against a bar of 0.40 and 1.31 for predicting no change", "least_change_taken_as_resolved": "0.65 eV"}, "hole barrier": {"bar": "missed, with an error in a change of substrate of 0.80 eV, against a bar of 0.40 and 1.71 for predicting no change", "least_change_taken_as_resolved": "0.8 eV"}}, "failed": {"a barrier's change between two metals on one substrate": "an error of 0.44 eV, against a bar of 0.40 and 0.38 for predicting no change", "work of separation": "an error in a change of 1.04 J/m², against a bar of 0.45 and 0.54 for predicting no change"}}, "known_limit": "Against measurements of liquid metals on crystals with a gap, this method's works of separation did worse than predicting no change. They are those of ideal, clean faces, and can be many times the measured ones, above all on diamond, SiC and nitrides. Our DFT code often warns that a k-mesh, which is shifted off Γ, lacks the crystal's symmetry. For 107 bulk crystals with that warning, the HSE06 gaps were within 0.1 eV of VASP's. Its effect on the slabs is untested.", "warnings": ["Nothing tests how far the two crystals would react in time, or whether this interface could be grown. Other faces, endings or oxygen contents can give very different values."], "caution": "Some of these results are doubtful; see the notes after them.", "substrate": {"formula": "Cu2GeSe3", "space_group": "Cc", "lattice_lengths_A": [6.754, 11.783, 6.797], "face": "(010)", "cells_in_the_ending": 1, "outer_planes_before_relaxing": "CuGeSe₂, Cu₂Se₂ at 1.9 Å", "on_the_relaxed_bare_face": "each element's outermost atom lies at a depth of 0.0 Å for Se, 0.8 Å for Ge and 0.9 Å for Cu", "hse06_gap_eV": 0.48, "r2scan_rvv10_gap_without_spin_orbit_coupling_eV": 0.08, "spin_orbit_coupling_included": true, "bare_ionisation_energy_eV": 5.32, "bare_electron_affinity_eV": 4.84}, "film": {"formula": "Pd3Sn", "space_group": "Pm-3m", "lattice_lengths_A": [3.993, 3.993, 3.993], "face": "(110)", "cells_in_the_ending": 1, "outer_planes_before_relaxing": "Pd₂, PdSn at 1.4 Å, Pd₂ at 2.8 Å", "on_the_relaxed_bare_face": "each element's outermost atom lies at a depth of 0.0 Å for Pd and 1.2 Å for Sn", "note": "The lattice lengths are the unstrained crystal's, and the bare levels the strained film's.", "bare_work_function_eV": 4.37}, "fit": "2 cells of Pd₃Sn(110) on 1 of Cu₂GeSe₃(010), with [1-1-1] along [100], in 43.4 Å² and 88 atoms; the film is strained by −1.5% and −2.4% in the plane and +2.2% along its normal", "values": {"electron_barrier_eV": -0.03, "hole_barrier_eV": 0.51, "work_of_separation_J_per_m2": 1.81, "shortest_distance_across_A": 2.43, "interface_dipole_eV": -0.44}, "standard_errors": {"electron_barrier_eV": 0.2, "hole_barrier_eV": 0.2, "interface_dipole_eV": 0.2}, "definitions": {"electron_barrier_eV": "The substrate's conduction edge less the Fermi level.", "hole_barrier_eV": "The Fermi level less the substrate's valence edge.", "work_of_separation_J_per_m2": "The energy to part the interface into two relaxed slabs, with the film still strained.", "shortest_distance_across_A": "The shortest distance between an atom of the substrate and one of the film.", "interface_dipole_eV": "How far joining raises the film's levels against the substrate's, from where a common vacuum level puts them.", "standard_errors": "Rough allowances for tied endings, a field in a slab, charge in r²SCAN's bands or a semimetal's gap on the k-mesh. They aren't statistical, and leave out the method's own error."}, "search": ["the learned potential PET-MAD, with D3's dispersion, relaxed 32 placings of 3 pairs of endings, and has a work of separation of 1.95 J/m² for this one", "Cu₂GeSe₃ ends, before relaxing and in one cell of its face, in CuGeSe₂, Cu₂Se₂ at 1.9 Å", "Pd₃Sn ends, before relaxing and in one cell of its face, in Pd₂, PdSn at 1.4 Å, Pd₂ at 2.8 Å"], "other_endings": ["in the same DFT with Pd₃Sn ending in Pd, PdSn at 1.4 Å, Pd₂ at 2.8 Å (the cut goes through a plane of Pd₂, and leaves it partly filled, with Pd), which ranks 0.33 J/m² behind: electron barrier 0.10 eV, hole barrier 0.38 eV, dipole −0.71 eV and work of separation 1.64 J/m², with a bare work function of 4.22 eV for Pd₃Sn and Pd–Ge nearest across (its joined cell's furthest atom, of Cu, moved 1.21 Å; less sure, for charge in r²SCAN's own bands and a rearranged joined cell)", "in the same DFT with Pd₃Sn ending in PdSn, Pd₂ at 1.4 Å, PdSn at 2.8 Å, which ranks 0.51 J/m² behind: electron barrier 0.03 eV, hole barrier 0.46 eV, dipole −0.35 eV and work of separation 1.31 J/m², with a bare work function of 4.51 eV for Pd₃Sn and Pd–Ge nearest across (its joined cell's furthest atom, of Ge, moved 0.40 Å; less sure, for charge in r²SCAN's own bands)"], "bonding": "shortest distance across 2.43 Å (Pd–Se, the film's atom first); contacts within 1.17 times their covalent radii and 0.7 Å of both atoms' shortest: Pd–Se 9.2 per nm² at 2.43–2.68 Å, Pd–Ge 4.6 per nm² at 2.48–2.49 Å, Pd–Cu 6.9 per nm² at 2.72–3.12 Å", "structure": {"cell_A": [[6.754, 0.0, 0.0], [2.229, 6.421, 0.0], [0.0, 0.0, 50.4]], "symbols": "Se Se Cu Ge Cu Se Se Cu Ge Cu Se Se Se Se Cu Ge Cu Se Se Cu Ge Cu Se Se Se Se Cu Ge Cu Se Se Cu Ge Cu Se Se Se Se Cu Ge Cu Se Se Cu Ge Cu Se Se Pd Sn Pd Pd Pd Sn Pd Pd Pd Sn Pd Pd Pd Sn Pd Pd Pd Sn Pd Pd Pd Sn Pd Pd Pd Sn Pd Pd Pd Sn Pd Pd Pd Sn Pd Pd Pd Sn Pd Pd", "substrate_atoms": 48, "positions_from_the_learned_potential_A": [[2.07, 3.98, 7.04], [4.34, 0.84, 6.95], [8.47, 6.19, 7.84], [4.05, 3.0, 7.71], [3.4, 0.12, 9.04], [5.52, 4.11, 9.15], [1.08, 0.87, 9.19], [7.79, 3.29, 9.12], [6.65, 0.15, 11.09], [4.47, 3.2, 11.11], [2.19, 4.08, 11.11], [4.37, 0.82, 11.13], [5.47, 4.04, 13.12], [1.09, 0.86, 13.12], [3.36, 0.0, 13.12], [7.74, 3.35, 13.14], [6.67, 0.03, 15.03], [2.17, 4.08, 15.06], [4.43, 0.86, 15.07], [4.4, 3.24, 15.1], [3.25, 0.14, 16.99], [7.86, 3.21, 17.0], [5.59, 4.07, 17.01], [0.98, 0.83, 17.01], [2.1, 4.04, 19.01], [4.47, 0.86, 19.01], [6.74, 0.0, 19.02], [4.36, 3.35, 19.03], [3.29, 0.03, 20.92], [5.55, 4.08, 20.95], [1.05, 0.86, 20.96], [7.78, 3.24, 20.99], [6.62, 0.14, 22.88], [4.48, 3.21, 22.9], [2.21, 4.07, 22.9], [4.36, 0.83, 22.91], [5.5, 4.08, 24.84], [1.11, 0.85, 24.88], [3.39, 0.03, 24.93], [7.75, 3.36, 24.96], [8.81, 6.36, 26.67], [2.12, 4.02, 26.95], [4.45, 0.89, 26.86], [4.31, 3.21, 26.68], [3.45, 0.16, 28.93], [7.63, 3.15, 28.98], [5.46, 4.08, 28.61], [1.02, 0.79, 28.6], [4.74, 5.91, 43.44], [4.76, 1.09, 43.45], [4.74, 3.49, 42.11], [2.51, 1.9, 42.11], [4.76, 1.09, 40.65], [4.74, 5.9, 40.65], [2.51, 1.89, 39.23], [4.75, 3.5, 39.23], [4.74, 5.9, 37.8], [4.76, 1.09, 37.8], [4.75, 3.5, 36.36], [2.5, 1.89, 36.36], [4.74, 1.07, 34.95], [4.74, 5.9, 34.93], [2.51, 1.92, 33.49], [4.77, 3.46, 33.54], [4.71, 5.88, 32.17], [4.74, 1.07, 32.08], [4.69, 3.45, 30.81], [2.52, 1.77, 30.61], [7.01, 2.7, 43.44], [2.5, 4.3, 43.45], [0.25, 0.28, 42.11], [7.0, 5.11, 42.11], [2.5, 4.3, 40.65], [7.01, 2.69, 40.65], [7.0, 5.1, 39.23], [0.26, 0.29, 39.23], [7.0, 2.69, 37.8], [2.5, 4.3, 37.8], [0.26, 0.28, 36.36], [7.0, 5.1, 36.36], [2.5, 4.3, 34.92], [7.01, 2.7, 34.91], [7.02, 5.1, 33.49], [0.24, 0.31, 33.54], [7.04, 2.72, 32.02], [2.45, 4.27, 31.96], [0.19, 0.25, 30.8], [6.89, 5.15, 30.61]], "relaxed_positions_A": [[2.07, 3.98, 7.04], [4.34, 0.84, 6.95], [8.47, 6.19, 7.84], [4.05, 3.0, 7.71], [3.4, 0.12, 9.04], [5.52, 4.11, 9.15], [1.08, 0.87, 9.19], [7.79, 3.29, 9.12], [6.65, 0.15, 11.09], [4.47, 3.2, 11.11], [2.19, 4.08, 11.11], [4.37, 0.82, 11.13], [5.47, 4.04, 13.12], [1.09, 0.86, 13.12], [3.36, 0.0, 13.12], [7.74, 3.35, 13.14], [6.67, 0.03, 15.03], [2.17, 4.08, 15.06], [4.43, 0.86, 15.07], [4.4, 3.24, 15.1], [3.25, 0.14, 16.99], [7.86, 3.21, 17.0], [5.59, 4.07, 17.01], [0.98, 0.83, 17.01], [2.1, 4.04, 19.01], [4.47, 0.86, 19.01], [6.74, 0.0, 19.02], [4.36, 3.35, 19.03], [3.29, 0.03, 20.92], [5.55, 4.08, 20.95], [1.05, 0.86, 20.96], [7.78, 3.24, 20.99], [6.62, 0.14, 22.88], [4.48, 3.21, 22.9], [2.21, 4.07, 22.9], [4.36, 0.83, 22.91], [5.49, 4.08, 24.85], [1.1, 0.85, 24.89], [3.37, 0.03, 24.91], [7.75, 3.36, 24.96], [8.79, 6.36, 26.66], [2.12, 4.02, 26.96], [4.42, 0.87, 26.86], [4.31, 3.19, 26.67], [3.41, 0.13, 28.92], [7.61, 3.12, 28.96], [5.44, 4.06, 28.63], [1.0, 0.76, 28.61], [4.74, 5.9, 43.49], [4.75, 1.09, 43.49], [4.74, 3.49, 42.15], [2.51, 1.89, 42.15], [4.75, 1.08, 40.69], [4.74, 5.9, 40.69], [2.5, 1.89, 39.27], [4.75, 3.49, 39.27], [4.74, 5.9, 37.84], [4.75, 1.08, 37.84], [4.75, 3.49, 36.4], [2.5, 1.89, 36.4], [4.73, 1.07, 34.97], [4.74, 5.9, 34.97], [2.5, 1.92, 33.5], [4.78, 3.47, 33.56], [4.71, 5.88, 32.19], [4.73, 1.07, 32.15], [4.68, 3.43, 30.85], [2.52, 1.73, 30.59], [7.0, 2.69, 43.49], [2.49, 4.3, 43.49], [0.25, 0.28, 42.15], [7.0, 5.1, 42.15], [2.49, 4.29, 40.69], [7.0, 2.69, 40.69], [6.99, 5.1, 39.27], [0.25, 0.28, 39.27], [7.0, 2.69, 37.84], [2.49, 4.29, 37.84], [0.25, 0.28, 36.4], [6.99, 5.1, 36.4], [2.5, 4.3, 34.95], [7.01, 2.69, 34.96], [7.03, 5.08, 33.5], [0.24, 0.32, 33.56], [7.05, 2.72, 32.01], [2.45, 4.27, 32.0], [0.17, 0.25, 30.84], [6.85, 5.16, 30.59]], "largest_force_eV_per_A": 0.013}, "notes_on_the_results": {"warnings": ["The Fermi level has reached r²SCAN's own conduction band, whose carriers hold it back, so the barriers are less sure. The edges are read just behind the relaxed atoms.", "A negative barrier's size isn't reliable, since the edges were corrected after the charge had settled, and the k-mesh misses the band's extremum. It means that there is little or no barrier, and that the other is about the gap."]}, "run_times": ["structure search with the learned potential PET-MAD and D3 (88 atoms): 136 s on 16 vCPUs (AMD EPYC).", "r²SCAN+rVV10 potentials and edges of a bulk crystal in our DFT code (12 atoms): 21 s on 16 vCPUs (AMD EPYC).", "HSE06 band edges of a bulk crystal in our DFT code (12 atoms): 28 s on 16 vCPUs (AMD EPYC).", "r²SCAN+rVV10 relaxation of a slab in our DFT code, 7 runs (40 to 88 atoms): 59 to 1,436 s each on 16 vCPUs (Intel Xeon).", "r²SCAN+rVV10 single point of a slab in our DFT code, 7 runs (40 to 88 atoms): 61 to 1,275 s each on 16 vCPUs (Intel Xeon)."]}